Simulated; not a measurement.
{"property": "local vibrational modes of a defect", "host": "α-quartz SiO₂", "formula": "SiO2", "defect": "Al on a site of Si paired with Zr on a site of Si", "symbol": "Al_Si–Zr_Si", "charge": "0", "space_group_of_the_host": "P3_221", "series": ["Local modes of Al on a site of Si paired with another defect, in α-quartz SiO₂", "Local modes of Al_Si–Zr_Si in α-quartz SiO₂, by charge", "Local modes of Al_Si–Zr_Si(0) across hosts"], "method": "Every value is calculated by DFT, and not measured, in the plane-wave PAW program VASP 6.6.1, and is in the meta-GGA r²SCAN unless it's under another method's name. The cell has 72 sites, on the lattice of r²SCAN in our DFT code, with one mean-value k-point, a cutoff of 500 eV and the PAW files Al, O_GW_new, Si and Zr_sv_GW. Each run began with a rough one in PBEsol. The form and spin that it starts from were the lowest at this charge in HSE06, in a search of many sites, shapes and spins in our DFT code, on an earlier build, in which this charge is stable for some Fermi levels. That leaves out states whose carrier spreads into the host's bands. Such a search misses a lower form in about 4% of cases. r²SCAN relaxed that start, and moved the light atom (Al#1) by ±0.02 Å along three axes. The other force constants began as the perfect supercell's in r²SCAN, with guessed springs for new bonds. Those that a local mode needs were then calculated, by further moves along it, until at least 95% of it lay along calculated moves. That analysis is by our own code. To compare methods, the screened hybrid HSE06 and the GGAs PBEsol and RPBE were each set to relax the defect in that cell, and to move it there along the highest of those modes, up to three (only the highest of a degenerate set), allowing for a small change in their shape. All keep that one lattice. Each method's own would change its values. There is no dispersion term, spin–orbit coupling, temperature or zero-point expansion of the lattice.", "lab_check": "For modes of heavier atoms, r²SCAN passed a check against 45 measured lines in semiconductors, with none in an oxide. It found no mode for one. Its harmonic values of the rest were 2.0% off on average and 9% at worst, and its changes between defects in one host were 8% off, with the right sign in 269 of the 270 that were over 3%. HSE06 was about 2% off, and PBEsol and RPBE 3 to 4% too low. Over both H and heavier atoms, 45 isotope shifts were 4.6% off. Most of the measured lines were read in abstracts, reviews and tables, and no mode in a gap of the host's bands was among them.", "known_error": "In 95 defects in oxides, nitrides and other crystals with wide gaps, a cell of about twice this size changed local modes by 0.5% on average and 2.6% at most, but for one that relaxed otherwise. A 2×2×2 k-mesh changed those of about 120 defects by 0.2% on average and 3% at most. Harder PAW files at 950 eV changed 115 defects' modes by 0.5% on average and 7% at most. Moving every atom changed three defects' by at most 0.2%. A mode near a band's edge can count as local in one cell and not in another, and one can be missed if it's weakly localised, above all in a gap, or if it lies mostly on a displaced neighbour. Under 1,000 cm⁻¹ HSE06's values, which come from its forces, are now and then rough. ", "definitions": "A local mode here lies outside the perfect crystal's phonon bands (over 1% above their top, or in a gap and 2.5% clear of them), and has at least 30% of its kinetic energy on the light atoms and their neighbours. The defect's other atoms may have modes of their own, which are given apart, and only where they were calculated and lie over 2% above the bands. The point group is that of the atoms within about 3 Å of the defect, to 0.05 Å. Modes that it makes degenerate are given as one, at their mean, since the cell's shape and its k-points can split them, and can lower the point group too. Wavenumbers are harmonic unless they're called anharmonic, and are for each element's commonest isotope. Whether a mode shows in infrared absorption or Raman scattering isn't calculated. A light atom's force constants and own wavenumbers are with every other atom held, along its three principal axes, and aren't lines of a spectrum. Its quartiles are those of the wavenumbers among which its kinetic energy along that axis is shared once all atoms move. Inside the host's bands these are rough, since they rest mostly on the perfect crystal's force constants, and are no sharp lines. A small v is a vacancy.", "structure_in_r²SCAN": {"shape": "One Al lies 0.44 Å from a 4-fold site of Si, with 4 O at 1.71 to 1.78 Å. One Zr lies on a 4-fold site of Si, with 4 O at 1.92 to 2.00 Å. Those two atoms are 3.36 Å apart.", "point_group": "C1", "atoms_Å": {"Al#1": "0.000 0.000 0.000", "O#2": "-0.552 1.373 -0.849", "O#3": "1.657 -0.127 0.405", "O#4": "-0.941 -0.821 1.219", "O#5": "-0.455 -1.262 -1.166", "Zr#6": "0.797 -2.620 -1.940", "Si#7": "-2.486 -0.670 1.672"}, "largest_force_left_eV/Å": 0.007}, "electrons_in_r²SCAN": {"net_spin_μB": 1, "moments_in_the_atoms'_spheres_μB": {"O#2": 0.05, "O#4": 0.27, "O#5": 0.49}, "least_gap_within_one_spin_at_the_k_point_eV": 0.64, "energies_of_other_net_spins_above_it_unrelaxed_eV": {"3 μB": 6.6}}, "top_of_the_host's_phonon_bands_in_r²SCAN": "1226 cm⁻¹, from the force constants of a perfect cell of 144 sites. Those lack the long-range field of the longest longitudinal optical waves, which may lie higher, or in a gap. Without that field a gap among the optical bands can also close, and a mode in it then isn't listed.", "local_modes": [{"r²SCAN_wavenumber_cm⁻¹": 1002, "degeneracy": 1, "lies": "in the gap between the host's phonon bands, from 861 to 1062 cm⁻¹", "motion": "It's mostly a motion of other atoms, with under a tenth of its kinetic energy on Al#1.", "shares_of_its_kinetic_energy": {"O#4": 0.62, "Si#7": 0.2, "Al#1": 0.06}, "moves_for_a_longest_of_1": {"Al#1": "0.14 0.13 -0.15", "O#3": "-0.09 0.04 -0.08", "O#4": "-0.88 -0.13 0.47", "O#5": "0.02 -0.05 -0.04", "Si#7": "0.40 -0.01 -0.14"}, "changes_of_bonds_with_those_moves": {"Al#1–O#2": -0.15, "Al#1–O#3": -0.19, "Al#1–O#4": 1.1}, "isotopes_in_r²SCAN": [{"change": "¹⁸O in place of ¹⁶O at O#4", "wavenumber_cm⁻¹": 965, "shift_cm⁻¹": -36.3}], "by_method_cm⁻¹": {"r²SCAN": 1002, "HSE06": 1050, "PBEsol": 984, "RPBE": 967}, "methods'_range_as_%_of_their_mean": 8.3}], "light_atoms_in_r²SCAN": [{"atom": "Al#1", "neighbours_Å": {"O#2": 1.706, "O#3": 1.71, "O#4": 1.745, "O#5": 1.778}, "principal_axes": [{"axis": "-0.78 0.43 -0.46", "force_constant_eV/Å²": 38.2, "own_wavenumber_cm⁻¹": 620, "quartiles_cm⁻¹": [290, 590, 740]}, {"axis": "0.59 0.74 -0.31", "force_constant_eV/Å²": 28.8, "own_wavenumber_cm⁻¹": 539, "quartiles_cm⁻¹": [190, 480, 660]}, {"axis": "-0.21 0.51 0.83", "force_constant_eV/Å²": 14.8, "own_wavenumber_cm⁻¹": 387, "quartiles_cm⁻¹": [210, 270, 410]}]}], "bonds_by_method_Å": {"mean from Al#1 to O#2, O#3 and O#4": {"r²SCAN": 1.721, "HSE06": 1.709, "PBEsol": 1.735, "RPBE": 1.739}}, "host_crystal": {"primitive_cell_Å": ["4.9192 0.0000 0.0000", "-2.4596 4.2602 0.0000", "0.0000 0.0000 5.4160"], "supercell_matrices": {"72 sites": [[-1, -2, -1], [1, 2, -1], [2, 0, -1]]}}, "run_times": ["r²SCAN relaxation, force constants and local modes, in VASP, in the small cell (72 atoms): 6,234 s on 16 vCPUs (AMD EPYC).", "HSE06 relaxation and displacements, in VASP, in the small cell (72 atoms): 7,125 s on 32 vCPUs (AMD EPYC).", "PBEsol relaxation and displacements, in VASP, in the small cell (72 atoms): 843 s on 16 vCPUs (Intel Xeon).", "RPBE relaxation and displacements, in VASP, in the small cell (72 atoms): 779 s on 16 vCPUs (AMD EPYC).", "r²SCAN single point at another spin, in VASP, in the small cell (72 atoms): 185 s on 16 vCPUs (Intel Xeon)."]}